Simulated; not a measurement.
{"material": "P2₁/c Pt₅Se₄(001) on Pm-3m KMgH₃(110)", "family": "metals on semiconductors and insulators", "design": {"substrate": "KMgH3", "film": "Pt5Se4", "fit": 1}, "method": "One abrupt interface between two stoichiometric slabs in vacuum, at 0 K, with the film strained to the substrate. Indices are on the axes of each space group's standard setting. Each crystal was relaxed beforehand in r²SCAN+rVV10 in VASP. The learned potential PET-MAD ranked its faces and endings, and with D3 chose the arrangement, and but for magnetic metals and some other magnets set the film's thinning and inner displacements and each slab's far face, which DFT holds as they are. r²SCAN+rVV10 in our DFT code (PAW, 480 eV, dipole correction) relaxed up to 6 Å on each side of the interface, and the same atoms of each slab alone, for up to three pairs of endings. The values are those of the pair with the highest work of separation less the cost of its two cuts, which is the potential's less what the bare slabs gain in DFT. Band edges are those of the unstrained bulk crystals in HSE06, plus any spin–orbit shift from r²SCAN in VASP, lined up by the atoms' potentials in each slab's middle, and followed to the interface along any field there.", "check_against_measurements": {"summary": "The barriers were compared with published measurements on 249 pairs, whatever face was measured and with a pair's two barriers related by its measured gap, and were 0.45 eV off for electrons and 0.53 for holes (root mean square), with the largest misses on wide gaps. Their differences between two substrates under one metal beat predicting none, though for electrons only narrowly without the gaps of over 5 eV, but those between two metals on one substrate didn't: they were 0.44 eV off against 0.38, though 70% of those measured at 0.2 eV or more had the right sign. The works were compared with those of 62 pairs, mostly from liquid drops on ceramics or glass and then raised by 28% (the median by which the solid metals' calculated surface energies exceed their liquids' measured surface tensions), and were 0.76 J/m² too high on average, most of all on nitrides, SiC and diamond, and their differences were worse than predicting none (1.04 against 0.54 J/m²). The dipole is unchecked. Where two metals' barriers were calculated to differ by 0.65 eV or more, the measured difference was typically a third of that, so a ranking of metals is the calculation's, and may not hold in real contacts. The 25 electron barriers that were calculated at 0.6 eV or less, with 1.5 eV or more for holes, were 0.5 eV too low on average. About a fifth of the library was added after this comparison: most of its magnets, ordered alloys and semimetals, every crystal of over 24 atoms, and those with Pr, Nd or a noble gas. Eleven electron barriers with those metals, seven of them Cr's, were then 0.77 eV off, or 0.43 without Cr on BN, which was 2.2 eV too low. Three more were stopped unfinished.", "properties": {"electron barrier": {"bar": "missed, with an error in a change of substrate of 0.63 eV, against a bar of 0.40 and 1.31 for predicting no change", "least_change_taken_as_resolved": "0.65 eV"}, "hole barrier": {"bar": "missed, with an error in a change of substrate of 0.80 eV, against a bar of 0.40 and 1.71 for predicting no change", "least_change_taken_as_resolved": "0.8 eV"}}, "failed": {"a barrier's change between two metals on one substrate": "an error of 0.44 eV, against a bar of 0.40 and 0.38 for predicting no change", "work of separation": "an error in a change of 1.04 J/m², against a bar of 0.45 and 0.54 for predicting no change"}}, "known_limit": "Against measurements of liquid metals on crystals with a gap, this method's works of separation did worse than predicting no change. They are those of ideal, clean faces, and can be many times the measured ones, above all on diamond, SiC and nitrides.", "warnings": ["Nothing tests how far the two crystals would react in time, or whether this interface could be grown. Other faces, endings or oxygen contents can give very different values."], "caution": "Some of these results are doubtful; see the notes after them.", "substrate": {"formula": "KMgH3", "space_group": "Pm-3m", "lattice_lengths_A": [3.974, 3.974, 3.974], "face": "(110)", "cells_in_the_ending": 1, "outer_planes_before_relaxing": "H, KMgH at 1.4 Å, H₂ at 2.8 Å (the cut goes through a plane of H₂, and leaves it partly filled, with H)", "on_the_relaxed_bare_face": "each element's outermost atom lies at a depth of 0.0 Å for H, 1.0 Å for K and 1.3 Å for Mg", "hse06_gap_eV": 3.62, "r2scan_rvv10_gap_without_spin_orbit_coupling_eV": 3.22, "spin_orbit_coupling_included": false, "bare_ionisation_energy_eV": 6.0, "bare_electron_affinity_eV": 2.38}, "film": {"formula": "Pt5Se4", "space_group": "P2_1/c", "lattice_lengths_A": [6.603, 4.636, 11.174], "face": "(001)", "cells_in_the_ending": 1, "outer_planes_before_relaxing": "Pt, Se₂ at 0.3 Å, Pt₃ at 1.9 Å", "on_the_relaxed_bare_face": "each element's outermost atom lies at a depth of 0.0 Å for Se and 0.0 Å for Pt", "note": "The lattice lengths are the unstrained crystal's, and the bare levels the strained film's.", "bare_work_function_eV": 5.32}, "fit": "3 cells of Pt₅Se₄(001) on 4 of KMgH₃(110), with [1-10] along [001], in 89.3 Å² and 221 atoms; the film is strained by −1.0% and −1.7% in the plane and +1.6% along its normal", "values": {"electron_barrier_eV": 1.15, "hole_barrier_eV": 2.46, "work_of_separation_J_per_m2": 1.15, "shortest_distance_across_A": 1.64, "interface_dipole_eV": 1.79}, "standard_errors": {}, "definitions": {"electron_barrier_eV": "The substrate's conduction edge less the Fermi level.", "hole_barrier_eV": "The Fermi level less the substrate's valence edge.", "work_of_separation_J_per_m2": "The energy to part the interface into two relaxed slabs, with the film still strained.", "shortest_distance_across_A": "The shortest distance between an atom of the substrate and one of the film.", "interface_dipole_eV": "How far joining raises the film's levels against the substrate's, from where a common vacuum level puts them."}, "search": ["the learned potential PET-MAD, with D3's dispersion, relaxed 32 placings, and has a work of separation of 1.40 J/m² for this one", "KMgH₃ ends, before relaxing and in one cell of its face, in H, KMgH at 1.4 Å, H₂ at 2.8 Å (the cut goes through a plane of H₂, and leaves it partly filled, with H)", "Pt₅Se₄ ends, before relaxing and in one cell of its face, in Pt, Se₂ at 0.3 Å, Pt₃ at 1.9 Å"], "other_endings": [], "bonding": "shortest distance across 1.64 Å (Pt–H, the film's atom first); contacts within 1.17 times their covalent radii and 0.7 Å of both atoms' shortest: Pt–H 4.5 per nm² at 1.64–1.69 Å, Se–Mg 2.2 per nm² at 2.78–2.89 Å, Se–K 6.7 per nm² at 3.02–3.50 Å", "structure": {"cell_A": [[7.947, 0.0, 0.0], [0.0, 11.239, 0.0], [0.0, 0.0, 50.4]], "symbols": "H K Mg H H H K Mg H H H K Mg H H H K Mg H H H K Mg H H H K Mg H H H K Mg H H H K Mg H H H K Mg H H H K Mg H H H K Mg H H H K Mg H H H K Mg H H H K Mg H H H K Mg H H H K Mg H H H K Mg H H H K Mg H H H K Mg H H H K Mg H H H K Mg H H H K Mg H H H K Mg H H H K Mg H H H K Mg H H H K Mg H H H K Mg H H H K Mg H H Pt Se Se Pt Pt Pt Se Se Pt Pt Se Se Pt Pt Pt Se Se Pt Pt Se Se Pt Pt Pt Se Se Pt Pt Se Se Pt Pt Pt Se Se Pt Pt Se Se Pt Pt Pt Se Se Pt Pt Se Se Pt Pt Pt Se Se Pt Pt Se Se Pt Pt Pt Se Se Pt Pt Se Se Pt Pt Pt Se Se Pt Pt Se Se Pt Pt Pt Se Se Pt", "substrate_atoms": 140, "positions_from_the_learned_potential_A": [[1.99, 4.11, 7.6], [7.95, 11.14, 8.62], [1.99, 2.91, 8.96], [7.94, 2.63, 8.95], [1.98, 1.32, 10.14], [1.98, 4.16, 10.38], [7.95, 2.78, 11.67], [1.99, 11.23, 11.64], [7.95, 0.01, 11.65], [1.99, 4.21, 13.06], [1.99, 1.4, 13.06], [0.0, 0.0, 14.46], [1.99, 2.81, 14.46], [0.0, 2.81, 14.46], [1.99, 1.4, 15.87], [1.99, 4.21, 15.87], [0.0, 2.81, 17.27], [1.99, 0.0, 17.27], [0.0, 0.0, 17.27], [1.99, 4.21, 18.67], [1.99, 1.4, 18.67], [0.0, 0.0, 20.08], [1.99, 2.81, 20.08], [0.0, 2.81, 20.08], [1.99, 1.41, 21.53], [1.99, 4.22, 21.46], [0.03, 2.81, 22.83], [1.98, 0.0, 22.94], [0.0, 0.02, 22.95], [2.05, 4.25, 24.21], [2.05, 1.37, 24.42], [0.07, 11.18, 25.9], [2.01, 2.9, 25.66], [0.11, 2.9, 25.34], [1.95, 4.48, 26.91], [1.99, 9.73, 7.6], [7.95, 5.52, 8.62], [1.99, 8.53, 8.96], [7.94, 8.25, 8.95], [1.98, 6.94, 10.14], [1.98, 9.78, 10.38], [7.95, 8.4, 11.67], [1.99, 5.61, 11.64], [7.95, 5.62, 11.65], [1.99, 9.83, 13.06], [1.99, 7.02, 13.06], [0.0, 5.62, 14.46], [1.99, 8.43, 14.46], [0.0, 8.43, 14.46], [1.99, 7.02, 15.87], [1.99, 9.83, 15.87], [0.0, 8.43, 17.27], [1.99, 5.62, 17.27], [0.0, 5.62, 17.27], [1.99, 9.83, 18.67], [1.99, 7.02, 18.67], [0.0, 5.62, 20.08], [1.99, 8.43, 20.08], [0.0, 8.43, 20.08], [1.99, 7.03, 21.46], [1.98, 9.84, 21.53], [7.93, 8.44, 22.89], [1.99, 5.62, 22.8], [7.93, 5.62, 22.81], [1.92, 9.89, 24.4], [1.92, 7.01, 24.22], [0.01, 5.61, 25.43], [1.97, 8.38, 25.64], [7.89, 8.37, 25.64], [2.02, 6.79, 26.91], [5.96, 4.11, 7.6], [3.97, 11.14, 8.62], [5.96, 2.91, 8.96], [3.97, 2.63, 8.95], [5.96, 1.32, 10.14], [5.96, 4.16, 10.38], [3.97, 2.78, 11.67], [5.96, 11.23, 11.64], [3.97, 0.01, 11.65], [5.96, 4.21, 13.06], [5.96, 1.4, 13.06], [3.97, 0.0, 14.46], [5.96, 2.81, 14.46], [3.97, 2.81, 14.46], [5.96, 1.4, 15.87], [5.96, 4.21, 15.87], [3.97, 2.81, 17.27], [5.96, 0.0, 17.27], [3.97, 0.0, 17.27], [5.96, 4.21, 18.67], [5.96, 1.4, 18.67], [3.97, 0.0, 20.08], [5.96, 2.81, 20.08], [3.97, 2.81, 20.08], [5.96, 1.41, 21.53], [5.96, 4.21, 21.48], [3.99, 2.81, 22.89], [5.97, 0.0, 22.92], [3.97, 0.0, 22.95], [5.98, 4.24, 24.33], [5.96, 1.35, 24.4], [3.93, 0.07, 25.82], [6.08, 2.76, 25.66], [4.03, 2.91, 25.62], [6.92, 3.4, 27.35], [5.96, 9.73, 7.6], [3.97, 5.52, 8.62], [5.96, 8.53, 8.96], [3.97, 8.25, 8.95], [5.96, 6.94, 10.14], [5.96, 9.78, 10.38], [3.97, 8.4, 11.67], [5.96, 5.61, 11.64], [3.97, 5.62, 11.65], [5.96, 9.83, 13.06], [5.96, 7.02, 13.06], [3.97, 5.62, 14.46], [5.96, 8.43, 14.46], [3.97, 8.43, 14.46], [5.96, 7.02, 15.87], [5.96, 9.83, 15.87], [3.97, 8.43, 17.27], [5.96, 5.62, 17.27], [3.97, 5.62, 17.27], [5.96, 9.83, 18.67], [5.96, 7.02, 18.67], [3.97, 5.62, 20.08], [5.96, 8.43, 20.08], [3.97, 8.43, 20.08], [5.96, 7.04, 21.48], [5.96, 9.84, 21.52], [3.95, 8.44, 22.81], [5.96, 5.62, 22.82], [3.99, 5.64, 22.83], [5.97, 9.91, 24.39], [5.96, 7.01, 24.33], [3.98, 5.65, 25.47], [5.85, 8.49, 25.64], [3.87, 8.37, 25.3], [5.0, 7.9, 27.31], [2.76, 6.94, 42.8], [5.15, 6.95, 42.78], [2.99, 10.67, 42.7], [5.4, 8.76, 41.09], [2.77, 8.87, 41.05], [0.12, 8.8, 41.12], [2.53, 6.93, 39.51], [0.38, 10.67, 39.52], [2.78, 10.71, 39.18], [4.11, 6.95, 37.47], [7.56, 8.44, 37.16], [3.31, 9.21, 37.09], [5.87, 7.56, 35.58], [2.35, 6.3, 35.55], [1.47, 8.79, 35.52], [4.04, 7.14, 34.01], [2.43, 0.41, 33.95], [3.23, 9.39, 33.63], [4.53, 5.6, 31.96], [1.7, 9.46, 31.54], [4.85, 9.36, 31.57], [1.91, 0.07, 29.91], [4.62, 7.41, 30.09], [2.02, 7.55, 29.92], [4.42, 5.55, 28.53], [2.4, 9.38, 28.19], [4.86, 9.29, 28.16], [5.4, 10.69, 42.8], [7.8, 10.7, 42.78], [5.64, 3.18, 42.7], [0.1, 1.27, 41.09], [5.42, 1.38, 41.05], [2.77, 1.31, 41.12], [5.18, 10.67, 39.51], [3.03, 3.18, 39.52], [5.43, 3.21, 39.18], [6.76, 10.7, 37.47], [2.27, 0.95, 37.16], [5.96, 1.72, 37.09], [0.57, 0.06, 35.58], [5.0, 10.05, 35.55], [4.12, 1.29, 35.52], [6.69, 10.88, 34.01], [5.08, 4.16, 33.95], [5.88, 1.9, 33.63], [7.25, 9.42, 31.94], [4.26, 1.83, 31.65], [7.42, 1.97, 31.56], [4.52, 3.7, 30.09], [7.23, 0.07, 30.02], [4.6, 11.21, 29.98], [7.21, 9.45, 28.5], [4.66, 1.83, 28.4], [7.03, 2.01, 28.19], [0.11, 3.2, 42.8], [2.5, 3.2, 42.78], [0.34, 6.92, 42.7], [2.75, 5.02, 41.09], [0.12, 5.13, 41.05], [5.42, 5.05, 41.12], [7.83, 3.18, 39.51], [5.68, 6.92, 39.52], [0.13, 6.96, 39.18], [1.46, 3.21, 37.47], [4.91, 4.69, 37.16], [0.66, 5.46, 37.09], [3.22, 3.81, 35.58], [7.64, 2.55, 35.55], [6.77, 5.04, 35.52], [1.39, 3.39, 34.01], [7.72, 7.9, 33.95], [0.58, 5.64, 33.63], [1.86, 1.87, 31.89], [6.94, 5.7, 31.66], [2.15, 5.67, 31.49], [7.28, 7.58, 30.08], [1.88, 3.77, 29.96], [7.21, 3.9, 30.07], [1.54, 1.95, 28.3], [7.47, 5.75, 28.43], [1.98, 5.65, 28.11]], "relaxed_positions_A": [[1.99, 4.11, 7.6], [7.95, 11.14, 8.62], [1.99, 2.91, 8.96], [7.94, 2.63, 8.95], [1.98, 1.32, 10.14], [1.98, 4.16, 10.38], [7.95, 2.78, 11.67], [1.99, 11.23, 11.64], [7.95, 0.01, 11.65], [1.99, 4.21, 13.06], [1.99, 1.4, 13.06], [0.0, 0.0, 14.46], [1.99, 2.81, 14.46], [0.0, 2.81, 14.46], [1.99, 1.4, 15.87], [1.99, 4.21, 15.87], [0.0, 2.81, 17.27], [1.99, 0.0, 17.27], [0.0, 0.0, 17.27], [1.99, 4.21, 18.67], [1.99, 1.4, 18.67], [0.0, 0.0, 20.08], [1.99, 2.81, 20.08], [0.0, 2.81, 20.08], [1.99, 1.41, 21.52], [1.99, 4.22, 21.44], [0.03, 2.81, 22.83], [1.98, 0.01, 22.95], [-0.0, 0.02, 22.94], [2.06, 4.25, 24.19], [2.06, 1.37, 24.42], [0.08, 11.19, 25.9], [2.02, 2.93, 25.66], [0.12, 2.86, 25.33], [1.96, 4.47, 26.93], [1.99, 9.73, 7.6], [7.95, 5.52, 8.62], [1.99, 8.53, 8.96], [7.94, 8.25, 8.95], [1.98, 6.94, 10.14], [1.98, 9.78, 10.38], [7.95, 8.4, 11.67], [1.99, 5.61, 11.64], [7.95, 5.62, 11.65], [1.99, 9.83, 13.06], [1.99, 7.02, 13.06], [0.0, 5.62, 14.46], [1.99, 8.43, 14.46], [0.0, 8.43, 14.46], [1.99, 7.02, 15.87], [1.99, 9.83, 15.87], [0.0, 8.43, 17.27], [1.99, 5.62, 17.27], [0.0, 5.62, 17.27], [1.99, 9.83, 18.67], [1.99, 7.02, 18.67], [0.0, 5.62, 20.08], [1.99, 8.43, 20.08], [0.0, 8.43, 20.08], [1.99, 7.02, 21.44], [1.98, 9.84, 21.52], [7.93, 8.44, 22.9], [1.99, 5.63, 22.81], [7.94, 5.61, 22.8], [1.9, 9.89, 24.4], [1.91, 7.01, 24.2], [0.03, 5.61, 25.46], [1.97, 8.35, 25.66], [7.88, 8.37, 25.65], [2.02, 6.8, 26.96], [5.96, 4.11, 7.6], [3.97, 11.14, 8.62], [5.96, 2.91, 8.96], [3.97, 2.63, 8.95], [5.96, 1.32, 10.14], [5.96, 4.16, 10.38], [3.97, 2.78, 11.67], [5.96, 11.23, 11.64], [3.97, 0.01, 11.65], [5.96, 4.21, 13.06], [5.96, 1.4, 13.06], [3.97, 0.0, 14.46], [5.96, 2.81, 14.46], [3.97, 2.81, 14.46], [5.96, 1.4, 15.87], [5.96, 4.21, 15.87], [3.97, 2.81, 17.27], [5.96, 0.0, 17.27], [3.97, 0.0, 17.27], [5.96, 4.21, 18.67], [5.96, 1.4, 18.67], [3.97, 0.0, 20.08], [5.96, 2.81, 20.08], [3.97, 2.81, 20.08], [5.96, 1.41, 21.52], [5.96, 4.21, 21.47], [3.99, 2.81, 22.9], [5.96, 0.01, 22.95], [3.98, -0.0, 22.94], [5.98, 4.24, 24.32], [5.97, 1.34, 24.42], [3.91, 0.04, 25.83], [6.08, 2.78, 25.66], [4.04, 2.91, 25.63], [6.94, 3.35, 27.34], [5.96, 9.73, 7.6], [3.97, 5.52, 8.62], [5.96, 8.53, 8.96], [3.97, 8.25, 8.95], [5.96, 6.94, 10.14], [5.96, 9.78, 10.38], [3.97, 8.4, 11.67], [5.96, 5.61, 11.64], [3.97, 5.62, 11.65], [5.96, 9.83, 13.06], [5.96, 7.02, 13.06], [3.97, 5.62, 14.46], [5.96, 8.43, 14.46], [3.97, 8.43, 14.46], [5.96, 7.02, 15.87], [5.96, 9.83, 15.87], [3.97, 8.43, 17.27], [5.96, 5.62, 17.27], [3.97, 5.62, 17.27], [5.96, 9.83, 18.67], [5.96, 7.02, 18.67], [3.97, 5.62, 20.08], [5.96, 8.43, 20.08], [3.97, 8.43, 20.08], [5.96, 7.03, 21.47], [5.96, 9.83, 21.52], [3.95, 8.44, 22.82], [5.96, 5.63, 22.84], [3.99, 5.64, 22.82], [5.96, 9.92, 24.42], [5.95, 7.01, 24.31], [3.98, 5.66, 25.53], [5.83, 8.47, 25.66], [3.86, 8.39, 25.27], [4.98, 7.91, 27.31], [2.78, 6.93, 42.87], [5.18, 6.93, 42.85], [3.02, 10.65, 42.77], [5.42, 8.74, 41.16], [2.79, 8.85, 41.12], [0.15, 8.78, 41.19], [2.56, 6.91, 39.58], [0.41, 10.65, 39.59], [2.8, 10.69, 39.25], [4.13, 6.94, 37.54], [7.59, 8.42, 37.23], [3.33, 9.19, 37.16], [5.89, 7.54, 35.65], [2.37, 6.28, 35.62], [1.5, 8.77, 35.59], [4.06, 7.12, 34.08], [2.45, 0.39, 34.02], [3.26, 9.37, 33.7], [4.57, 5.59, 32.03], [1.7, 9.46, 31.59], [4.83, 9.33, 31.64], [1.91, 0.09, 29.95], [4.6, 7.4, 30.16], [2.0, 7.52, 29.97], [4.42, 5.56, 28.58], [2.35, 9.36, 28.22], [4.81, 9.29, 28.22], [5.43, 10.67, 42.87], [7.83, 10.68, 42.85], [5.67, 3.16, 42.77], [0.12, 1.25, 41.16], [5.44, 1.36, 41.12], [2.8, 1.29, 41.19], [5.2, 10.66, 39.58], [3.06, 3.16, 39.59], [5.45, 3.2, 39.25], [6.78, 10.68, 37.54], [2.29, 0.93, 37.23], [5.98, 1.7, 37.16], [0.59, 0.05, 35.65], [5.02, 10.03, 35.62], [4.15, 1.28, 35.59], [6.71, 10.87, 34.08], [5.1, 4.14, 34.02], [5.91, 1.88, 33.7], [7.23, 9.4, 31.97], [4.28, 1.81, 31.71], [7.42, 1.98, 31.62], [4.53, 3.69, 30.15], [7.22, 0.1, 30.08], [4.6, 11.16, 30.02], [7.18, 9.49, 28.53], [4.67, 1.79, 28.43], [7.05, 2.0, 28.25], [0.13, 3.18, 42.87], [2.53, 3.19, 42.85], [0.37, 6.91, 42.77], [2.77, 5.0, 41.16], [0.14, 5.11, 41.12], [5.45, 5.04, 41.19], [7.85, 3.16, 39.58], [5.71, 6.91, 39.59], [0.15, 6.94, 39.25], [1.48, 3.19, 37.54], [4.94, 4.68, 37.23], [0.68, 5.44, 37.16], [3.24, 3.79, 35.65], [7.67, 2.54, 35.62], [6.79, 5.02, 35.59], [1.41, 3.37, 34.08], [7.75, 7.89, 34.02], [0.61, 5.63, 33.7], [1.87, 1.88, 31.93], [6.97, 5.69, 31.7], [2.16, 5.65, 31.55], [7.26, 7.58, 30.1], [1.89, 3.77, 30.01], [7.22, 3.91, 30.09], [1.57, 1.97, 28.35], [7.45, 5.73, 28.43], [1.97, 5.64, 28.15]], "largest_force_eV_per_A": 0.033}, "notes_on_the_results": {"warnings": ["KMgH₃'s bare levels, and so the dipole, are those of its partly filled plane, and may be far from a real surface's. So may the line-up, where the crystals hardly bond.", "The joined cell has rearranged, moving an atom of H in KMgH₃ by 3.0 Å, and another search could end elsewhere."]}, "run_times": ["structure search with the learned potential PET-MAD and D3 (221 atoms): 395 s on 16 vCPUs (AMD EPYC).", "r²SCAN+rVV10 potentials and edges of a bulk crystal in our DFT code (5 atoms): 7 s on 16 vCPUs (AMD EPYC).", "HSE06 band edges of a bulk crystal in our DFT code (5 atoms): 4 s on 16 vCPUs (Intel Xeon).", "r²SCAN+rVV10 relaxation of a slab in our DFT code, 3 runs (81 to 221 atoms): 60 to 563 s each on 16 vCPUs (Intel Xeon).", "r²SCAN+rVV10 single point of a slab in our DFT code, 3 runs (81 to 221 atoms): 96 to 799 s each on 16 vCPUs (AMD EPYC, Intel Xeon)."]}